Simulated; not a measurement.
{"formula": "Ba2YAg5Se6", "space_group": "C2/m", "property": "phonon spectrum", "method": {"name": "harmonic phonons by finite displacements in r²SCAN+rVV10", "program": "The DFT code for the forces and phonopy 4.13 for the interpolation, with our own scripts for the force constants and sums", "known_error": "In our tests of r²SCAN on insulators without moments, the highest optical frequency at Γ, without any longitudinal shift, was typically 1.3% from the measured one (91 crystals) and the entropy at 298 K 1.2% (62), with nine in ten within about 6 and 4%, but one soft polar mode was 30% too low."}, "notes": ["The force constants are from frozen waves at 6 distinct wavevectors, on a superlattice that is at least 8 Å across.", "The LO–TO splitting is from Born charges and ε∞ found by perturbation theory with r²SCAN.", "The optical frequencies at Γ are without the shift of the longitudinal modes.", "On a superlattice under 10 Å across the displacements may be off by 5% or more, since it has few of the long waves on which they rest.", "The sums over the modes are given whether or not the crystal survives to each temperature, and leave out anharmonicity and thermal expansion.", "An instability between the calculated wavevectors could be missed, as could a weak one to a uniform strain.", "The Debye temperature is that of a Debye spectrum with the same mean frequency, and can lie far from the usual one, which rests on the sound waves.", "The dispersion's lines are in the reciprocal axes of the conventional cell, and run from Γ up to the wave that doubles the primitive cell. A point with * is interpolated, which is least sure for the lowest branches, and can make a real mode imaginary. At ζ = 0 the longitudinal modes have their shift for that direction. On a superlattice under 10 Å across, a low mode with * can be off by half or more, as one was in our test of HfVGe.", "Wavevectors q are in the reciprocal axes of the conventional cell.", "The remaining notes are on the crystal's structure and ground state.", "r²SCAN+rVV10 puts Cu's and Ag's filled d levels too high, so such a compound's gap is typically 0.6 to 1.1 eV too narrow, and can close."], "values": {"has_imaginary_modes": false, "highest_frequency_cm-1": 237, "optical_frequencies_at_gamma_cm-1": [32, 32, 34, 47, 53, 56, 56, 62, 67, 67, 75, 76, 81, 84, 86, 90, 92, 93, 98, 101, 114, 121, 129, 129, 134, 134, 137, 140, 142, 151, 153, 155, 161, 168, 172, 175, 178, 181, 232], "highest_longitudinal_frequency_at_gamma_cm-1": 237, "frequencies_at_zone_boundary_cm-1": {"q = (0, 0, 1/2)": [18, 22, 23, 23, 39, 44, 50, 52, 53, 54, 56, 61, 66, 72, 74, 84, 85, 87, 88, 89, 95, 99, 99, 118, 121, 129, 130, 134, 137, 140, 142, 147, 149, 153, 154, 162, 168, 172, 179, 182, 203, 233], "q = (1/2, 1/2, 1/2)": [18, 33, 44, 50, 51, 53, 55, 56, 58, 67, 69, 73, 74, 78, 79, 86, 87, 87, 93, 96, 101, 110, 115, 121, 126, 133, 134, 138, 139, 141, 145, 153, 154, 162, 165, 168, 170, 172, 174, 175, 181, 231], "q = (1/2, 1/2, 0)": [18, 36, 44, 47, 50, 52, 53, 59, 59, 65, 69, 73, 76, 79, 81, 85, 86, 87, 93, 95, 100, 110, 117, 122, 125, 131, 134, 138, 140, 144, 144, 153, 154, 162, 162, 168, 170, 173, 174, 178, 181, 231], "q = (1, 0, 0)": [25, 33, 37, 40, 42, 48, 49, 50, 51, 57, 58, 62, 65, 73, 74, 78, 78, 85, 88, 89, 93, 98, 102, 118, 122, 126, 131, 136, 136, 137, 139, 143, 143, 152, 158, 160, 165, 175, 181, 186, 194, 234], "q = (1, 0, 1/2)": [26, 36, 39, 40, 42, 44, 48, 51, 52, 54, 58, 63, 68, 70, 71, 80, 81, 84, 86, 86, 97, 99, 100, 118, 119, 127, 131, 134, 136, 139, 139, 147, 150, 154, 157, 158, 160, 165, 184, 187, 198, 234]}, "dispersion_cm-1": {"(ζ, 0, 0)": {"ζ = 0": [0, 0, 0, 32, 32, 34, 47, 53, 56, 56, 63, 67, 67, 75, 76, 81, 84, 86, 89, 93, 93, 98, 112, 116, 121, 129, 129, 134, 137, 140, 142, 142, 151, 153, 155, 161, 168, 175, 178, 181, 189, 236], "ζ = 1/2*": [22, 22, 30, 32, 39, 40, 48, 51, 54, 56, 58, 65, 68, 72, 75, 76, 79, 86, 89, 89, 98, 99, 108, 118, 120, 130, 130, 133, 137, 139, 140, 141, 148, 152, 156, 159, 167, 174, 181, 184, 191, 235], "ζ = 1": [25, 33, 37, 40, 42, 48, 49, 50, 51, 57, 58, 62, 65, 73, 74, 78, 78, 85, 88, 89, 93, 98, 102, 118, 122, 126, 131, 136, 136, 137, 139, 143, 143, 152, 158, 160, 165, 175, 181, 186, 194, 234]}, "(0, ζ, 0)": {"ζ = 0": [0, 0, 0, 32, 33, 34, 47, 53, 56, 56, 62, 67, 67, 75, 76, 81, 84, 86, 90, 91, 93, 98, 101, 114, 121, 129, 134, 134, 134, 140, 142, 151, 153, 154, 161, 168, 172, 175, 178, 181, 186, 232], "ζ = 1/2*": [19, 36, 45, 46, 47, 53, 56, 58, 60, 65, 71, 72, 74, 78, 82, 84, 87, 89, 93, 95, 104, 104, 120, 123, 124, 132, 133, 138, 139, 141, 146, 153, 154, 161, 164, 168, 171, 172, 173, 175, 183, 231], "ζ = 1": [25, 33, 37, 40, 42, 48, 49, 50, 51, 57, 58, 62, 65, 73, 74, 78, 78, 85, 88, 89, 93, 98, 102, 118, 122, 126, 131, 136, 136, 137, 139, 143, 143, 152, 158, 160, 165, 175, 181, 186, 194, 234]}, "(0, 0, ζ)": {"ζ = 0": [0, 0, 0, 32, 33, 34, 47, 53, 56, 56, 63, 67, 67, 75, 76, 81, 84, 86, 89, 92, 93, 100, 103, 114, 121, 129, 129, 134, 137, 140, 142, 147, 151, 153, 155, 161, 169, 173, 178, 181, 204, 233], "ζ = 1/4*": [11, 12, 28, 28, 30, 37, 45, 53, 54, 56, 62, 64, 69, 74, 79, 81, 83, 85, 89, 89, 94, 99, 101, 117, 121, 129, 130, 134, 137, 140, 142, 146, 151, 153, 155, 161, 169, 172, 178, 182, 204, 233], "ζ = 1/2": [18, 22, 23, 23, 39, 44, 50, 52, 53, 54, 56, 61, 66, 72, 74, 84, 85, 87, 88, 89, 95, 99, 99, 118, 121, 129, 130, 134, 137, 140, 142, 147, 149, 153, 154, 162, 168, 172, 179, 182, 203, 233]}}, "density_of_states": {"bin_width_cm-1": 20, "percent_of_modes": [1, 6, 15, 13, 16, 6, 13, 12, 11, 4, 0, 2]}, "mean_frequency_cm-1": 108, "mean_frequency_by_element_cm-1": {"Ag": 82, "Ba": 84, "Y": 126, "Se": 134}, "debye_temperature_of_the_mean_frequency_K": 206, "widest_gap_cm-1": 27, "branch_groups": [{"branches": 41, "range_cm-1": [0, 204], "kinetic_energy_percent": {"Se": 43, "Ag": 35, "Ba": 15}}, {"branches": 1, "range_cm-1": [231, 237], "kinetic_energy_percent": {"Ag": 51, "Se": 49}}], "zero_point_energy_meV_per_atom": 20.0, "vibrational_free_energy_meV_per_atom": {"50 K": 18, "100 K": 11, "200 K": -18, "298 K": -60, "600 K": -230, "1000 K": -516}, "vibrational_entropy_J_per_K_mol_atoms": {"50 K": 8.5, "100 K": 20.0, "200 K": 35.3, "298 K": 44.9, "600 K": 62.1, "1000 K": 74.8}, "isochoric_heat_capacity_J_per_K_mol_atoms": {"50 K": 12.7, "100 K": 20.1, "200 K": 23.5, "298 K": 24.3, "600 K": 24.8, "1000 K": 24.9}, "isochoric_specific_heat_at_298_K_J_per_g_K": 0.247, "mean_on_site_force_constant_N_per_m": {"Ag": 57, "Ba": 64, "Y": 92, "Se": 92}, "rms_displacement_along_one_axis_at_298_K_Å": {"Ag": 0.157, "Ba": 0.111, "Y": 0.099, "Se": 0.108}, "rms_displacement_along_one_axis_at_0_K_Å": {"Ag": 0.051, "Ba": 0.041, "Y": 0.042, "Se": 0.044}, "rms_displacement_by_axis_at_298_K_Å": {"Ag": {"a": 0.171, "b": 0.161, "c": 0.138}, "Ba": {"a": 0.115, "b": 0.099, "c": 0.117}, "Y": {"a": 0.099, "b": 0.095, "c": 0.103}, "Se": {"a": 0.108, "b": 0.109, "c": 0.109}}}, "structure": {"cell": {"a": 14.262, "b": 4.336, "c": 11.468, "beta": 93.48}, "sites": [["Ag", "2a", 0, 0, 0], ["Ag", "4i", 0.0243, 0, 0.2505], ["Ag", "4i", 0.3665, 0, 0.0388], ["Ba", "4i", 0.2523, 0, 0.7079], ["Y", "2d", 0, 0.5, 0.5], ["Se", "4i", 0.1296, 0, 0.4537], ["Se", "4i", 0.1632, 0, 0.0966], ["Se", "4i", 0.4166, 0, 0.2646]], "relaxed_in": "r²SCAN+rVV10", "starting_structure": "a guess, made by putting other elements into another crystal's structure, and relaxing or resizing it with learned potentials"}, "ground_state": {"method": "r²SCAN+rVV10", "program": "dft", "energy_above_hull_meV_per_atom": 0, "magnetic_order": "none"}, "notes_on_the_results": {"notes": ["The zone's boundary is listed only where a wave doubles the cell. The softest mode there has 37% of its kinetic energy on Se, 35% on Ag and 21% on Ba, and moves the atoms mostly along b."]}, "run_times": {"this_property": ["r²SCAN+rVV10 single point, 122 runs: from 13 s (14 atoms, 96 k-points) to 1.7 min (28 atoms, 48 k-points) on 16 vCPUs, summing to 79 min.", "r²SCAN DFPT permittivity and Born charges with their ground state (14 atoms, 48 k-points, further k-points of its own for the field's response): 81 s on 16 vCPUs (AMD EPYC).", "phonopy, phonon spectrum and thermal properties from given force constants (14 atoms): 4 s on 4 vCPUs (AMD EPYC).", "phonopy, phonon density of states from given force constants (14 atoms): 3 s on 4 vCPUs (AMD EPYC).", "phonopy, phonon dispersion from given force constants (14 atoms): 2 s on 4 vCPUs (AMD EPYC).", "Together these used 21 vCPU-hours."]}}